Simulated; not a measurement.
{"property": "local vibrational modes of a defect", "host": "rutile GeO₂", "formula": "GeO2", "defect": "N on a site of O paired with a vacancy of O", "symbol": "N_O–v_O", "charge": "+4", "space_group_of_the_host": "P4_2/mnm", "series": ["Local modes of N on a site of O paired with another defect, in rutile GeO₂", "Local modes of N_O–v_O in rutile GeO₂, by charge", "Local modes of N_O–v_O(+4) across hosts"], "method": "Every value is calculated by DFT, and not measured, in the plane-wave PAW program VASP 6.6.1, and is in the meta-GGA r²SCAN unless it's under another method's name. The cell has 84 sites, on the lattice of r²SCAN in our DFT code, with one mean-value k-point, a cutoff of 500 eV and the PAW files Ge_d, N_GW_new and O_GW_new. Its charge has a uniform background, and its forces no correction for that. Each run began with a rough one in PBEsol, from neutral atoms, whose mismatch in charge can set off a BRMIX warning there. The form and spin that it starts from were the lowest at this charge in HSE06, in a search of many sites, shapes and spins in our DFT code, on an earlier build, in which this charge is stable for some Fermi levels. That leaves out states whose carrier spreads into the host's bands. Such a search misses a lower form in about 4% of cases. r²SCAN relaxed that start, and moved the light atom (N#1) by ±0.02 Å along three axes. The other force constants began as the perfect supercell's in r²SCAN, with guessed springs for new bonds. Those that a local mode needs were then calculated, by further moves along it, until at least 95% of it lay along calculated moves. That analysis is by our own code. To compare methods, the screened hybrid HSE06 and the GGAs PBEsol and RPBE were each set to relax the defect in that cell, and to move it there along the highest of those modes, up to three (only the highest of a degenerate set), allowing for a small change in their shape. All keep that one lattice. Each method's own would change its values. There is no dispersion term, spin–orbit coupling, temperature or zero-point expansion of the lattice.", "lab_check": "For modes of heavier atoms, r²SCAN passed a check against 45 measured lines in semiconductors, with none in an oxide. It found no mode for one. Its harmonic values of the rest were 2.0% off on average and 9% at worst, and its changes between defects in one host were 8% off, with the right sign in 269 of the 270 that were over 3%. HSE06 was about 2% off, and PBEsol and RPBE 3 to 4% too low. Over both H and heavier atoms, 45 isotope shifts were 4.6% off. Most of the measured lines were read in abstracts, reviews and tables, and no mode in a gap of the host's bands was among them.", "known_error": "In 95 defects in oxides, nitrides and other crystals with wide gaps, a cell of about twice this size changed local modes by 0.5% on average and 2.6% at most, but for one that relaxed otherwise. A 2×2×2 k-mesh changed those of about 120 defects by 0.2% on average and 3% at most. Harder PAW files at 950 eV changed 115 defects' modes by 0.5% on average and 7% at most. Moving every atom changed three defects' by at most 0.2%. A mode near a band's edge can count as local in one cell and not in another, and one can be missed if it's weakly localised, above all in a gap, or if it lies mostly on a displaced neighbour. Under 1,000 cm⁻¹ HSE06's values, which come from its forces, are now and then rough. ", "definitions": "A local mode here lies outside the perfect crystal's phonon bands (over 1% above their top, or in a gap and 2.5% clear of them), and has at least 30% of its kinetic energy on the light atoms and their neighbours. The defect's other atoms may have modes of their own, which are given apart, and only where they were calculated and lie over 2% above the bands. The point group is that of the atoms within about 3 Å of the defect, to 0.05 Å. Modes that it makes degenerate are given as one, at their mean, since the cell's shape and its k-points can split them, and can lower the point group too. Wavenumbers are harmonic unless they're called anharmonic, and are for each element's commonest isotope. Whether a mode shows in infrared absorption or Raman scattering isn't calculated. A light atom's force constants and own wavenumbers are with every other atom held, along its three principal axes, and aren't lines of a spectrum. Its quartiles are those of the wavenumbers among which its kinetic energy along that axis is shared once all atoms move. Inside the host's bands these are rough, since they rest mostly on the perfect crystal's force constants, and are no sharp lines. A small v is a vacancy.", "notes": ["The perfect host's force constants were calculated with the PAW file Ge_d_GW in place of Ge_d.", "In the search this charge was not stable in r²SCAN, so it may not occur in equilibrium."], "structure_in_r²SCAN": {"shape": "One N lies between the sites, with 1 O at 1.31 Å and 2 Ge at 1.79 to 1.94 Å. A 3-fold site of O is empty, 1.34 Å from the N. A 3-fold site of O is empty, 1.32 Å from the N. The two empty sites are 2.42 Å apart. Of the host's other atoms, these have drawn apart: Ge–O from 1.88 to 2.67 Å.", "point_group": "C1, but within 0.15 Å of Cs", "atoms_Å": {"N#1": "0.000 0.000 0.000", "O#2": "0.833 0.839 0.574", "Ge#3": "-0.658 -0.653 1.532", "Ge#4": "-0.269 -0.244 -1.908"}, "largest_force_left_eV/Å": 0.005}, "electrons_in_r²SCAN": {"net_spin_μB": 1, "moments_in_the_atoms'_spheres_μB": {"N#1": 0.36, "O#2": 0.38}, "least_gap_within_one_spin_at_the_k_point_eV": 1.14, "energies_of_other_net_spins_above_it_unrelaxed_eV": {"3 μB": 3.37}}, "top_of_the_host's_phonon_bands_in_r²SCAN": "864 cm⁻¹, from the force constants of a perfect cell of 144 sites. Those lack the long-range field of the longest longitudinal optical waves, which may lie higher, or in a gap. Without that field a gap among the optical bands can also close, and a mode in it then isn't listed.", "local_modes": [{"r²SCAN_wavenumber_cm⁻¹": 1247, "degeneracy": 1, "lies": "44% above the host's phonon bands", "motion": "It mainly stretches O#2–N#1.", "shares_of_its_kinetic_energy": {"N#1": 0.52, "O#2": 0.48}, "moves_for_a_longest_of_1": {"N#1": "-0.67 -0.67 -0.32", "O#2": "0.61 0.61 0.26"}, "changes_of_bonds_with_those_moves": {"N#1–O#2": 1.88, "N#1–Ge#3": -0.22, "N#1–Ge#4": -0.5}, "direction_of_N#1's_move": "71° from the c axis", "isotopes_in_r²SCAN": [{"change": "¹⁵N in place of ¹⁴N at N#1", "wavenumber_cm⁻¹": 1226, "shift_cm⁻¹": -21.5}, {"change": "¹⁸O in place of ¹⁶O at O#2", "wavenumber_cm⁻¹": 1214, "shift_cm⁻¹": -33.6}], "by_method_cm⁻¹": {"r²SCAN": 1247, "HSE06": 1365, "PBEsol": 1203, "RPBE": 1188}, "methods'_range_as_%_of_their_mean": 14.1}, {"r²SCAN_wavenumber_cm⁻¹": 974, "degeneracy": 1, "lies": "13% above the host's phonon bands", "motion": "It mainly stretches Ge#3–N#1.", "shares_of_its_kinetic_energy": {"N#1": 0.84, "Ge#3": 0.06, "O#2": 0.03}, "moves_for_a_longest_of_1": {"N#1": "0.27 0.27 -0.93", "O#2": "0.01 0.01 0.17", "Ge#3": "-0.04 -0.04 0.10"}, "changes_of_bonds_with_those_moves": {"N#1–O#2": 0.16, "N#1–Ge#3": 1.1, "N#1–Ge#4": -0.87}, "direction_of_N#1's_move": "22° from the c axis", "isotopes_in_r²SCAN": [{"change": "¹⁵N in place of ¹⁴N at N#1", "wavenumber_cm⁻¹": 947, "shift_cm⁻¹": -27.5}], "by_method_cm⁻¹": {"r²SCAN": 974, "HSE06": 973, "PBEsol": 953, "RPBE": 969}, "methods'_range_as_%_of_their_mean": 2.2}], "light_atoms_in_r²SCAN": [{"atom": "N#1", "neighbours_Å": {"O#2": 1.314, "Ge#3": 1.791, "Ge#4": 1.943}, "principal_axes": [{"axis": "0.68 0.68 -0.26", "force_constant_eV/Å²": 47.0, "own_wavenumber_cm⁻¹": 956, "quartiles_cm⁻¹": [420, 970, 1250]}, {"axis": "-0.19 -0.19 -0.96", "force_constant_eV/Å²": 41.5, "own_wavenumber_cm⁻¹": 898, "quartiles_cm⁻¹": [410, 970, 970]}, {"axis": "0.71 -0.71 0.00", "force_constant_eV/Å²": 2.4, "own_wavenumber_cm⁻¹": 216, "quartiles_cm⁻¹": [160, 190, 230]}]}], "bonds_by_method_Å": {"N#1–O#2": {"r²SCAN": 1.314, "HSE06": 1.296, "PBEsol": 1.315, "RPBE": 1.324}}, "host_crystal": {"primitive_cell_Å": ["0.0000 0.0000 2.8701", "4.4116 0.0000 0.0000", "0.0000 4.4116 0.0000"], "supercell_matrices": {"84 sites": [[3, -1, 0], [0, -2, -1], [-1, 1, -2]]}}, "run_times": ["r²SCAN relaxation, force constants and local modes, in VASP, in the small cell (83 atoms): 3,883 s on 16 vCPUs (AMD EPYC).", "HSE06 relaxation and displacements, in VASP, in the small cell (83 atoms): 6,778 s on 32 vCPUs (Intel Xeon).", "PBEsol relaxation and displacements, in VASP, in the small cell (83 atoms): 1,825 s on 16 vCPUs (AMD EPYC).", "RPBE relaxation and displacements, in VASP, in the small cell (83 atoms): 2,611 s on 16 vCPUs (AMD EPYC).", "r²SCAN single point at another spin, in VASP, in the small cell (83 atoms): 255 s on 16 vCPUs (AMD EPYC)."]}